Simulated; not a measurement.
{"formula": "CaGa2Sb2", "space_group": "P6_3/mmc", "property": "plasma frequency and Fermi velocity", "method": {"name": "r²SCAN+rVV10", "program": "The DFT code and BoltzTraP2 26.3.1", "known_error": "In our tests on 28 metals, its plasma frequencies missed the measured ones by 13% in the median and were mostly too high, most of all in the magnets Fe and FeSn, at 1.7 and 2.6 times the measured."}, "notes": ["BoltzTraP2 interpolated the bands from 1056 irreducible k-points. The sums over the Fermi surface are at 300 K, without spin–orbit coupling. The plasma frequency is Drude's, unscreened. All electrons are taken to have one mean free path λ, which isn't calculated. Correlations that make electrons heavier are left out."], "caution": "Some of these results are doubtful; see the notes after them.", "values": {"plasma_frequency_eV": 0.9, "rms_fermi_velocity_1e5_m_per_s": 5.04, "resistivity_times_mean_free_path_1e-16_ohm_m2": 313, "lowest_plasma_frequency_eV": 0.79, "highest_plasma_frequency_eV": 1.08, "resistivity_times_mean_free_path_along_best_axis_1e-16_ohm_m2": 237, "resistivity_times_mean_free_path_along_worst_axis_1e-16_ohm_m2": 374}, "structure": {"cell": {"a": 4.265, "c": 17.459}, "sites": [["Ca", "2a", 0, 0, 0], ["Ga", "4f", "1/3", "2/3", 0.18], ["Sb", "4f", "1/3", "2/3", 0.6178]], "relaxed_in": "r²SCAN+rVV10", "starting_structure": "a guess, made by putting other elements into another crystal's structure, and relaxing or resizing it with learned potentials"}, "ground_state": {"method": "r²SCAN+rVV10", "program": "dft", "energy_above_hull_meV_per_atom": 13, "magnetic_order": "none"}, "notes_on_the_results": {"notes": ["The plasma frequency is 0.79 eV in the ab plane and 1.08 along c, with a root mean square of 0.90. On their own k-mesh, these sums have 0.033 states per eV and atom at the Fermi level.", "The resistivity times λ is 374 × 10⁻¹⁶ Ω m² in the ab plane and 237 along c, with a harmonic mean of 313.", "In this method it has few carriers, whose number rests on a slight overlap of the bands, so these figures are only rough."]}, "run_times": {"this_property": ["r²SCAN+rVV10 single point with band energies, 9 runs (10 atoms, 243 k-points): from 8 s (bands at 32 k-points) to 31 s (bands at 1,056 k-points) on 16 vCPUs, summing to 2.4 min.", "BoltzTraP2, band interpolation and Boltzmann transport, 5 runs (10 atoms): from 2 s (2 bands, 32 irreducible k-points) to 9 s (3 bands, 1,056 irreducible k-points) on 4 vCPUs (AMD EPYC), summing to 20 s.", "Together these used 40 vCPU-minutes."]}}